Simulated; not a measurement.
{"subject": "Diffusion of Zn along the Σ3 (112)[1-10] symmetric tilt boundary of Rh (fcc)", "series": ["Solutes and the host's own atoms diffusing along the Σ3 (112)[1-10] symmetric tilt boundary of Rh (fcc), in which the moving element changes", "Diffusion of Zn along grain boundaries of Rh (fcc), in which the boundary changes", "Diffusion of Zn along the Σ3 (112)[1-10] symmetric tilt boundary of metals, in which the host changes"], "method": "Plane-wave PAW r²SCAN, at a cutoff of 450 eV, with no spin–orbit coupling, zero-point energy, tunnelling or entropy. The periodic cell has 128 sites and one defect, 8.5 Å from its images. Its size is fixed, as are the atoms at its second boundary, 12.6 Å away. The perfect crystal's cell has 108 sites, and meshes that are about as dense. A learned potential proposed the defect's forms and the hops between them, some of several atoms at once, within about 4.5 Å of the boundary. An optimiser of ours then relaxed on r²SCAN's forces the forms that might be lowest, and the forms and saddles of the lowest routes, aiming at 0.03 eV/Å, on 5 k-points and with a Gaussian smearing of 0.25 eV. Those runs had no spin. It passed by those of the host's hops that the potential, corrected by the case's DFT results, put about 0.3 eV or more under their route's top. Hops in which atoms pass from site to site in a ring round the cell were left out. Each relaxed hop was traced from end to end, in steps that move no atom by more than about 1 Å, so a short one may have no points but its ends and its top. No frequencies were calculated. Each energy is a single point on 33 k-points, with a search for lower electronic states, extrapolated from a smearing of 0.15 eV. There the program solves a few k-points and interpolates to the rest, and the search's trials take a coarser mesh. The other methods are such single points on r²SCAN's deciding structures, on 33 k-points, scaled to their own volume of Rh: PBEsol (360 eV, lengths × 0.9943) and RPBE (360 eV, lengths × 1.0142). Lengths, charges and moments are r²SCAN's. A route is a chain of hops that carries Zn on without end, at least partly along the named direction, and its migration barrier is its highest point over that defect's lowest form. A guest and its vacancy or extra atom travel together, within about half the cell's width, so routes on which they part are left out. Each activation energy counts from the lowest state in its own cell, so where the boundary binds the mover it can have a higher one than the crystal and still carry more. An activation energy adds the cost of forming that defect from the lowest state of Zn in the same cell, with the host's atoms taken from or given to the perfect crystal.", "known_errors": "In random cases without a gap, a second search, twice as hard and on another potential, changed the easiest direction's value by 0.03 eV on average (2% of the mean value), and by over 0.1 eV in 4 of 32, and the other direction's by 0.02 eV on average (1% of the mean value), and by over 0.1 eV in 3 of 32. In tests, mostly of metals' grain boundaries, a new search in a cell of about twice the area changed the easiest direction's value by 0.15 eV on average (8% of the mean value), and by over 0.1 eV in 7 of 12, and the other direction's by 0.13 eV on average (6% of the mean value), and by over 0.1 eV in 3 of 11. One ordered boundary or interface at 0 K isn't a real one, which is more disordered and has many routes.", "lab_check": "This sort missed its lab check, of activation energies in metals. Differences between guests in one metal were off by 0.41 eV, or 148% of their measured size. Differences between metals' self-diffusion were off by 0.50 eV, or 54% of their measured size. Most guests' measurements are of the triple product, which includes segregation, and were compared with the route's top over the guest in the perfect crystal. The median of three of our higher-energy boundaries stood for a polycrystal. Each was taken in its easiest direction, though a real polycrystal needs the harder ones too.", "clean_boundary": {"method": "r²SCAN", "crystal": "fcc", "sigma": 3, "disorientation_deg": 60.0, "energy_J_m2": 0.969, "excess_volume_A": 0.21, "work_of_separation_J_m2": 4.25, "roomiest_hole_radius_A": 2.03, "roomiest_hole_radius_in_the_bulk_A": 1.9, "repeat_in_coincidence_cells": 1, "found_by": "A search of 2,551 trials on interatomic potentials, ranked by the learned PET-MAD, varied the grains' slide, the boundary's number of atoms and its repeat, at the crystal's composition. r²SCAN relaxed the lowest candidates, and this is the lowest of those that ended soundly, or the simplest that ties with it."}, "doubts": ["Some of these results are doubtful; see the notes after them."], "in_the_perfect_crystal": [{"defect": "Zn on a site", "searched": {"PET-MAD": {"starts": 5, "forms": 1}, "r²SCAN": {"forms": 1}}, "forms": [{"form": "A", "Zn": {"neighbours_A": {"Rh": [2.69, 2.69, 2.69, 2.69, 2.69, 2.69, 2.69, 2.69, 2.69, 2.69, 2.69, 2.69]}, "next_atom_beyond_those_A": 3.79, "Voronoi_volume_A3": 13.7, "from_the_nearest_Rh_site_A": 0.0, "Bader_charge_e": 0.52}, "over_the_lowest_form_eV": {"r²SCAN": 0.0}}], "lowest_form_over_the_lowest_state_of_Zn_here_eV": {"r²SCAN": 0.0, "PBEsol": 0.0, "RPBE": 0.0}}, {"defect": "Zn in place of Rh, with one Rh vacancy", "searched": {"PET-MAD": {"starts": 20, "forms": 5, "paths": 11}, "r²SCAN": {"forms": 4, "paths": 2, "further_tops_looked_at": 2}}, "forms": [{"form": "A", "Zn": {"neighbours_A": {"Rh": [2.68, 2.68, 2.68, 2.68, 2.69, 2.69, 2.7, 2.7, 2.7, 2.7, 2.71, 2.73]}, "next_atom_beyond_those_A": 3.77, "Voronoi_volume_A3": 13.8, "from_the_nearest_Rh_site_A": 0.03, "Bader_charge_e": 0.53}, "emptiest_Rh_site_before_it_was_emptied": {"neighbours_A": {"Rh": [2.69, 2.69, 2.69, 2.69, 2.69, 2.69, 2.69, 2.69, 2.69, 2.69, 2.69, 2.69]}, "next_atom_beyond_those_A": 3.8, "Voronoi_volume_A3": 13.7}, "nearest_atom_to_that_site_now_A": 2.63, "Zn_to_that_A": 5.35, "over_the_lowest_form_eV": {"r²SCAN": 0.0}}, {"form": "B", "Zn": {"neighbours_A": {"Rh": [2.65, 2.65, 2.65, 2.65, 2.67, 2.68, 2.72, 2.72, 2.72, 2.72, 2.76]}, "next_atom_beyond_those_A": 3.7, "Voronoi_volume_A3": 14.9, "from_the_nearest_Rh_site_A": 0.08, "Bader_charge_e": 0.5}, "emptiest_Rh_site_before_it_was_emptied": {"neighbours_A": {"Rh": [2.69, 2.69, 2.69, 2.69, 2.69, 2.69, 2.69, 2.69, 2.69, 2.69, 2.69, 2.69]}, "next_atom_beyond_those_A": 3.8, "Voronoi_volume_A3": 13.7}, "nearest_atom_to_that_site_now_A": 2.61, "Zn_to_that_A": 2.61, "over_the_lowest_form_eV": {"r²SCAN": 0.01}}, {"form": "C", "Zn": {"neighbours_A": {"Rh": [2.68, 2.68, 2.68, 2.69, 2.69, 2.69, 2.69, 2.69, 2.69, 2.69, 2.71, 2.71]}, "next_atom_beyond_those_A": 3.79, "Voronoi_volume_A3": 13.8, "from_the_nearest_Rh_site_A": 0.0, "Bader_charge_e": 0.51}, "emptiest_Rh_site_before_it_was_emptied": {"neighbours_A": {"Rh": [2.69, 2.69, 2.69, 2.69, 2.69, 2.69, 2.69, 2.69, 2.69, 2.69, 2.69, 2.69]}, "next_atom_beyond_those_A": 3.8, "Voronoi_volume_A3": 13.7}, "nearest_atom_to_that_site_now_A": 2.64, "Zn_to_that_A": 4.65, "over_the_lowest_form_eV": {"r²SCAN": 0.03}}, {"form": "D", "Zn": {"neighbours_A": {"Rh": [2.68, 2.68, 2.69, 2.69, 2.69, 2.69, 2.69, 2.69, 2.69, 2.69, 2.7, 2.7]}, "next_atom_beyond_those_A": 3.79, "Voronoi_volume_A3": 13.8, "from_the_nearest_Rh_site_A": 0.0, "Bader_charge_e": 0.51}, "emptiest_Rh_site_before_it_was_emptied": {"neighbours_A": {"Rh": [2.69, 2.69, 2.69, 2.69, 2.69, 2.69, 2.69, 2.69, 2.69, 2.69, 2.69, 2.69]}, "next_atom_beyond_those_A": 3.8, "Voronoi_volume_A3": 13.7}, "nearest_atom_to_that_site_now_A": 2.64, "Zn_to_that_A": 6.01, "over_the_lowest_form_eV": {"r²SCAN": 0.07}}], "lowest_form_over_the_lowest_state_of_Zn_here_eV": {"r²SCAN": 1.78, "PBEsol": 2.0, "RPBE": 1.65}, "main_hops": [{"hop": 1, "between_forms": ["B", "B"], "atoms_that_move_A": [["Zn", 2.53]], "Zn_at_the_top": {"neighbours_A": {"Rh": [2.43, 2.43, 2.43, 2.43]}, "next_atom_beyond_those_A": 2.94, "Voronoi_volume_A3": 17.1, "Bader_charge_e": 0.53}, "top_over_its_two_ends_eV": {"r²SCAN": [0.7, 0.7]}, "top_over_the_lowest_form_eV": {"r²SCAN": 0.71}}, {"hop": 2, "between_forms": ["B", "B"], "atoms_that_move_A": [["Rh", 2.65]], "Rh_at_the_top": {"neighbours_A": {"Rh": [2.44, 2.48, 2.5, 2.85, 2.86, 2.97, 2.97], "Zn": [2.45]}, "next_atom_beyond_those_A": 3.47, "Voronoi_volume_A3": 17.2, "Bader_charge_e": -0.0}, "top_over_its_two_ends_eV": {"r²SCAN": [1.69, 1.69]}, "top_over_the_lowest_form_eV": {"r²SCAN": 1.7}}], "lowest_route_in_any_direction": {"hops_in_a_repeat": 4, "repeat_A": 2.69, "highest_hop": 2, "migration_barrier_eV": {"r²SCAN": 1.7, "PBEsol": 1.82, "RPBE": 1.59}}}, {"defect": "Zn as an interstitial, or on a site beside an interstitial Rh atom", "not_calculated": "The learned potential put this defect's forms, and any routes that it found, over 1 eV above another's."}], "at_the_boundary": [{"defect": "Zn on a site", "searched": {"PET-MAD": {"starts": 22, "forms": 6}, "r²SCAN": {"forms": 6}}, "forms": [{"form": "A", "Zn": {"height_A": 1.36, "neighbours_A": {"Rh": [2.58, 2.59, 2.63, 2.63, 2.64, 2.65, 2.65, 2.68, 2.68, 2.71, 2.71]}, "next_atom_beyond_those_A": 3.69, "Voronoi_volume_A3": 13.8, "from_the_nearest_Rh_site_A": 0.02, "Bader_charge_e": 0.47}, "over_the_lowest_form_eV": {"r²SCAN": 0.0}}, {"form": "B", "Zn": {"height_A": 4.32, "neighbours_A": {"Rh": [2.65, 2.65, 2.66, 2.69, 2.69, 2.7, 2.7, 2.71, 2.71, 2.72, 2.72, 2.75]}, "next_atom_beyond_those_A": 3.68, "Voronoi_volume_A3": 13.8, "from_the_nearest_Rh_site_A": 0.02, "Bader_charge_e": 0.52}, "over_the_lowest_form_eV": {"r²SCAN": 0.03}}, {"form": "C", "Zn": {"height_A": 0.52, "neighbours_A": {"Rh": [2.57, 2.57, 2.64, 2.64, 2.66, 2.66, 2.7, 2.7, 2.71, 2.75]}, "next_atom_beyond_those_A": 3.45, "Voronoi_volume_A3": 14.8, "from_the_nearest_Rh_site_A": 0.01, "Bader_charge_e": 0.48}, "over_the_lowest_form_eV": {"r²SCAN": 0.03}}], "lowest_form_over_the_lowest_state_of_Zn_here_eV": {"r²SCAN": 0.0, "PBEsol": 0.0, "RPBE": 0.0}}, {"defect": "Zn in place of Rh, with one Rh vacancy", "searched": {"PET-MAD": {"starts": 148, "forms": 125, "paths": 366}, "r²SCAN": {"forms": 23, "paths": 15, "further_tops_looked_at": 15}}, "forms": [{"form": "A", "Zn": {"height_A": 1.84, "neighbours_A": {"Rh": [2.62, 2.62, 2.66, 2.7, 2.7, 2.72, 2.72, 2.83, 2.83, 2.93]}, "next_atom_beyond_those_A": 3.52, "Voronoi_volume_A3": 16.7, "from_the_nearest_Rh_site_A": 0.16, "Bader_charge_e": 0.51}, "emptiest_Rh_site_before_it_was_emptied": {"height_A": 0.53, "neighbours_A": {"Rh": [2.59, 2.59, 2.64, 2.64, 2.65, 2.65, 2.66, 2.69, 2.69, 2.72]}, "next_atom_beyond_those_A": 3.46, "Voronoi_volume_A3": 14.6}, "nearest_atom_to_that_site_now_A": 2.5, "Zn_to_that_A": 2.5, "over_the_lowest_form_eV": {"r²SCAN": 0.0}}, {"form": "B", "Zn": {"height_A": 0.58, "neighbours_A": {"Rh": [2.56, 2.56, 2.61, 2.61, 2.69, 2.69, 2.7, 2.7, 2.83]}, "next_atom_beyond_those_A": 3.42, "Voronoi_volume_A3": 16.7, "from_the_nearest_Rh_site_A": 0.1, "Bader_charge_e": 0.49}, "emptiest_Rh_site_before_it_was_emptied": {"height_A": 1.97, "neighbours_A": {"Rh": [2.66, 2.67, 2.67, 2.69, 2.69, 2.69, 2.69, 2.72, 2.72, 2.72, 2.77]}, "next_atom_beyond_those_A": 3.74, "Voronoi_volume_A3": 14.8}, "nearest_atom_to_that_site_now_A": 2.55, "Zn_to_that_A": 2.55, "over_the_lowest_form_eV": {"r²SCAN": 0.01}}, {"form": "C", "Zn": {"height_A": 1.8, "neighbours_A": {"Rh": [2.61, 2.64, 2.64, 2.69, 2.69, 2.72, 2.72, 2.85, 2.85, 2.86]}, "next_atom_beyond_those_A": 3.52, "Voronoi_volume_A3": 16.5, "from_the_nearest_Rh_site_A": 0.17, "Bader_charge_e": 0.51}, "emptiest_Rh_site_before_it_was_emptied": {"height_A": 0.53, "neighbours_A": {"Rh": [2.59, 2.59, 2.64, 2.64, 2.65, 2.65, 2.66, 2.69, 2.69, 2.72]}, "next_atom_beyond_those_A": 3.46, "Voronoi_volume_A3": 14.6}, "nearest_atom_to_that_site_now_A": 2.53, "Zn_to_that_A": 2.57, "over_the_lowest_form_eV": {"r²SCAN": 0.03}}, {"form": "D", "Zn": {"height_A": 0.53, "neighbours_A": {"Rh": [2.56, 2.56, 2.62, 2.63, 2.63, 2.64, 2.69, 2.7, 2.76, 2.76]}, "next_atom_beyond_those_A": 3.37, "Voronoi_volume_A3": 14.6, "from_the_nearest_Rh_site_A": 0.05, "Bader_charge_e": 0.47}, "emptiest_Rh_site_before_it_was_emptied": {"height_A": 1.35, "neighbours_A": {"Rh": [2.59, 2.59, 2.64, 2.64, 2.64, 2.66, 2.66, 2.67, 2.67, 2.69, 2.69]}, "next_atom_beyond_those_A": 3.71, "Voronoi_volume_A3": 13.8}, "nearest_atom_to_that_site_now_A": 2.44, "Zn_to_that_A": 4.59, "over_the_lowest_form_eV": {"r²SCAN": 0.08}}, {"form": "E", "Zn": {"height_A": 1.91, "neighbours_A": {"Rh": [2.65, 2.67, 2.67, 2.68, 2.71, 2.72, 2.74, 2.76, 2.76, 2.78]}, "next_atom_beyond_those_A": 3.6, "Voronoi_volume_A3": 16.0, "from_the_nearest_Rh_site_A": 0.07, "Bader_charge_e": 0.48}, "emptiest_Rh_site_before_it_was_emptied": {"height_A": 1.35, "neighbours_A": {"Rh": [2.59, 2.59, 2.64, 2.64, 2.64, 2.66, 2.66, 2.67, 2.67, 2.69, 2.69]}, "next_atom_beyond_those_A": 3.71, "Voronoi_volume_A3": 13.8}, "nearest_atom_to_that_site_now_A": 2.48, "Zn_to_that_A": 2.63, "over_the_lowest_form_eV": {"r²SCAN": 0.16}}, {"form": "F", "Zn": {"height_A": 1.39, "neighbours_A": {"Rh": [2.56, 2.58, 2.61, 2.62, 2.65, 2.65, 2.66, 2.67, 2.7, 2.75]}, "next_atom_beyond_those_A": 3.59, "Voronoi_volume_A3": 15.0, "from_the_nearest_Rh_site_A": 0.08, "Bader_charge_e": 0.45}, "emptiest_Rh_site_before_it_was_emptied": {"height_A": 1.97, "neighbours_A": {"Rh": [2.66, 2.67, 2.67, 2.69, 2.69, 2.69, 2.69, 2.72, 2.72, 2.72, 2.77]}, "next_atom_beyond_those_A": 3.74, "Voronoi_volume_A3": 14.8}, "nearest_atom_to_that_site_now_A": 2.6, "Zn_to_that_A": 2.6, "over_the_lowest_form_eV": {"r²SCAN": 0.23}}, {"form": "G", "Zn": {"height_A": 1.94, "neighbours_A": {"Rh": [2.66, 2.69, 2.69, 2.69, 2.69, 2.71, 2.71, 2.71, 2.75, 2.75, 2.79]}, "next_atom_beyond_those_A": 3.7, "Voronoi_volume_A3": 15.0, "from_the_nearest_Rh_site_A": 0.03, "Bader_charge_e": 0.49}, "emptiest_Rh_site_before_it_was_emptied": {"height_A": 0.53, "neighbours_A": {"Rh": [2.59, 2.59, 2.64, 2.64, 2.65, 2.65, 2.66, 2.69, 2.69, 2.72]}, "next_atom_beyond_those_A": 3.46, "Voronoi_volume_A3": 14.6}, "nearest_atom_to_that_site_now_A": 2.5, "Zn_to_that_A": 4.57, "over_the_lowest_form_eV": {"r²SCAN": 0.23}}, {"form": "H", "Zn": {"height_A": 0.52, "neighbours_A": {"Rh": [2.57, 2.57, 2.63, 2.63, 2.65, 2.65, 2.7, 2.71, 2.71, 2.71]}, "next_atom_beyond_those_A": 3.48, "Voronoi_volume_A3": 14.6, "from_the_nearest_Rh_site_A": 0.02, "Bader_charge_e": 0.44}, "emptiest_Rh_site_before_it_was_emptied": {"height_A": 0.53, "neighbours_A": {"Rh": [2.59, 2.59, 2.64, 2.64, 2.65, 2.65, 2.66, 2.69, 2.69, 2.72]}, "next_atom_beyond_those_A": 3.46, "Voronoi_volume_A3": 14.6}, "nearest_atom_to_that_site_now_A": 2.51, "Zn_to_that_A": 3.45, "over_the_lowest_form_eV": {"r²SCAN": 0.23}}], "lowest_form_over_the_lowest_state_of_Zn_here_eV": {"r²SCAN": 1.45, "PBEsol": 1.6, "RPBE": 1.26}, "main_hops": [{"hop": 1, "between_forms": ["F", "E"], "atoms_that_move_A": [["Zn", 2.55]], "Zn_at_the_top": {"height_A": 1.72, "neighbours_A": {"Rh": [2.38, 2.46, 2.46, 2.52, 2.81, 2.81, 2.87]}, "next_atom_beyond_those_A": 3.41, "Voronoi_volume_A3": 17.4, "Bader_charge_e": 0.5}, "top_over_its_two_ends_eV": {"r²SCAN": [0.62, 0.69]}, "top_over_the_lowest_form_eV": {"r²SCAN": 0.85}}, {"hop": 2, "between_forms": ["one that isn't listed", "one that isn't listed"], "atoms_that_move_A": [["Rh", 2.51]], "Rh_at_the_top": {"height_A": 0.43, "neighbours_A": {"Zn": [2.44], "Rh": [2.54, 2.57, 2.59, 2.65, 2.73]}, "next_atom_beyond_those_A": 3.07, "Voronoi_volume_A3": 17.3, "Bader_charge_e": -0.04}, "top_over_the_lowest_form_eV": {"r²SCAN": 0.92}}, {"hop": 3, "between_forms": ["one that isn't listed", "one that isn't listed"], "atoms_that_move_A": [["Rh", 1.47]], "Rh_at_the_top": {"height_A": 1.54, "neighbours_A": {"Rh": [2.51, 2.52, 2.6, 2.63, 2.74, 2.92, 2.99, 3.02]}, "next_atom_beyond_those_A": 3.16, "Voronoi_volume_A3": 17.9, "Bader_charge_e": 0.05}, "top_over_the_lowest_form_eV": {"r²SCAN": 0.93}}, {"hop": 4, "between_forms": ["D", "one that isn't listed"], "atoms_that_move_A": [["Rh", 2.44]], "Rh_at_the_top": {"height_A": 0.41, "neighbours_A": {"Rh": [2.45, 2.54, 2.55, 2.58, 2.66, 2.78, 2.95, 2.96]}, "next_atom_beyond_those_A": 3.36, "Voronoi_volume_A3": 17.2, "Bader_charge_e": 0.04}, "top_over_the_lowest_form_eV": {"r²SCAN": 0.97}}, {"hop": 5, "between_forms": ["G", "E"], "atoms_that_move_A": [["Rh", 2.43]], "Rh_at_the_top": {"height_A": 0.42, "neighbours_A": {"Rh": [2.46, 2.54, 2.54, 2.59, 2.66, 2.76, 2.97, 3.0]}, "next_atom_beyond_those_A": 3.3, "Voronoi_volume_A3": 17.2, "Bader_charge_e": 0.04}, "top_over_its_two_ends_eV": {"r²SCAN": [0.75, 0.82]}, "top_over_the_lowest_form_eV": {"r²SCAN": 0.98}}, {"hop": 6, "between_forms": ["D", "H"], "atoms_that_move_A": [["Rh", 2.45]], "Rh_at_the_top": {"height_A": 0.43, "neighbours_A": {"Rh": [2.45, 2.54, 2.56, 2.59, 2.66, 2.81, 2.86, 2.96]}, "next_atom_beyond_those_A": 3.37, "Voronoi_volume_A3": 17.2, "Bader_charge_e": 0.04}, "top_over_its_two_ends_eV": {"r²SCAN": [0.91, 0.76]}, "top_over_the_lowest_form_eV": {"r²SCAN": 0.99}}], "lowest_route_along_[1-10]": {"hops_in_a_repeat": 14, "repeat_A": {"[1-10]": 2.69, "[11-1]": 0.0}, "highest_hop": 5, "migration_barrier_eV": {"r²SCAN": 0.98, "PBEsol": 1.06, "RPBE": 0.94}}, "lowest_route_along_[11-1]": {"hops_in_a_repeat": 30, "repeat_A": {"[1-10]": 0.0, "[11-1]": 6.58}, "highest_hop": 6, "migration_barrier_eV": {"r²SCAN": 0.99, "PBEsol": 1.05, "RPBE": 0.96}}}, {"defect": "Zn as an interstitial, or on a site beside an interstitial Rh atom", "searched": {"PET-MAD": {"starts": 145, "forms": 26, "paths": 615}, "r²SCAN": {"forms": 4, "paths": 5, "further_tops_looked_at": 8}}, "forms": [{"form": "A", "Zn": {"height_A": 0.5, "neighbours_A": {"Rh": [2.28, 2.31, 2.32, 2.42, 2.42, 2.46, 2.46, 2.67, 2.96]}, "next_atom_beyond_those_A": 3.33, "Voronoi_volume_A3": 11.7, "from_the_nearest_Rh_site_A": 1.98, "Bader_charge_e": 0.39}, "over_the_lowest_form_eV": {"r²SCAN": 0.0}}, {"form": "B", "Zn": {"height_A": 0.67, "neighbours_A": {"Rh": [2.38, 2.38, 2.47, 2.54, 2.56, 2.65, 2.73, 2.91, 2.96]}, "next_atom_beyond_those_A": 3.11, "Voronoi_volume_A3": 14.2, "from_the_nearest_Rh_site_A": 0.65, "Bader_charge_e": 0.48}, "Rh_atom_farthest_off_a_site": {"height_A": 0.24, "neighbours_A": {"Rh": [2.31, 2.36, 2.44, 2.51, 2.55, 2.58, 2.71, 2.98], "Zn": [2.38]}, "next_atom_beyond_those_A": 3.31, "Voronoi_volume_A3": 12.7, "from_the_nearest_Rh_site_A": 1.78}, "Zn_to_that_A": 2.38, "host_atoms_well_off_their_sites": 1, "over_the_lowest_form_eV": {"r²SCAN": 0.61}}, {"form": "C", "Zn": {"height_A": 0.33, "neighbours_A": {"Rh": [2.48, 2.5, 2.55, 2.58, 2.58, 2.65, 2.8, 2.85, 2.86, 2.86, 3.02]}, "next_atom_beyond_those_A": 3.35, "Voronoi_volume_A3": 14.6, "from_the_nearest_Rh_site_A": 0.43, "Bader_charge_e": 0.49}, "Rh_atom_farthest_off_a_site": {"height_A": 0.56, "neighbours_A": {"Rh": [2.3, 2.34, 2.41, 2.48, 2.54, 2.57, 2.7, 2.83], "Zn": [2.5]}, "next_atom_beyond_those_A": 3.12, "Voronoi_volume_A3": 12.4, "from_the_nearest_Rh_site_A": 1.85}, "Zn_to_that_A": 2.5, "host_atoms_well_off_their_sites": 1, "over_the_lowest_form_eV": {"r²SCAN": 0.74}}, {"form": "D", "Zn": {"height_A": 0.43, "neighbours_A": {"Rh": [2.51, 2.55, 2.56, 2.6, 2.61, 2.67, 2.68, 2.71, 2.73, 2.93]}, "next_atom_beyond_those_A": 3.32, "Voronoi_volume_A3": 14.6, "from_the_nearest_Rh_site_A": 0.19, "Bader_charge_e": 0.48}, "Rh_atom_farthest_off_a_site": {"height_A": 0.23, "neighbours_A": {"Rh": [2.32, 2.38, 2.42, 2.43, 2.51, 2.56, 2.57, 2.7]}, "next_atom_beyond_those_A": 3.01, "Voronoi_volume_A3": 12.8, "from_the_nearest_Rh_site_A": 1.77}, "Zn_to_that_A": 4.05, "host_atoms_well_off_their_sites": 1, "over_the_lowest_form_eV": {"r²SCAN": 0.84}}], "lowest_form_over_the_lowest_state_of_Zn_here_eV": {"r²SCAN": 1.92, "PBEsol": 2.04, "RPBE": 1.83}, "main_hops": [{"hop": 1, "between_forms": ["A", "C"], "atoms_that_move_A": [["Rh", 1.92], ["Zn", 1.83]], "Zn_at_the_top": {"height_A": 0.08, "neighbours_A": {"Rh": [2.36, 2.37, 2.39, 2.52, 2.58, 2.6, 2.64]}, "next_atom_beyond_those_A": 2.99, "Voronoi_volume_A3": 13.9, "Bader_charge_e": 0.48}, "top_over_its_two_ends_eV": {"r²SCAN": [0.86, 0.11]}, "top_over_the_lowest_form_eV": {"r²SCAN": 0.86}}, {"hop": 2, "between_forms": ["A", "A"], "atoms_that_move_A": [["Zn", 2.69]], "Zn_at_the_top": {"height_A": 0.26, "neighbours_A": {"Rh": [2.23, 2.31, 2.37, 2.39, 2.39]}, "next_atom_beyond_those_A": 3.02, "Voronoi_volume_A3": 13.7, "Bader_charge_e": 0.47}, "top_over_its_two_ends_eV": {"r²SCAN": [0.94, 0.94]}, "top_over_the_lowest_form_eV": {"r²SCAN": 0.94}}, {"hop": 3, "between_forms": ["C", "D"], "atoms_that_move_A": [["Rh", 1.74], ["Rh", 1.6]], "Rh_at_the_top": {"height_A": 0.62, "neighbours_A": {"Rh": [2.31, 2.35, 2.35, 2.57, 2.62, 2.65, 2.88, 2.99], "Zn": [2.46]}, "next_atom_beyond_those_A": 3.33, "Voronoi_volume_A3": 13.3, "Bader_charge_e": -0.08}, "top_over_its_two_ends_eV": {"r²SCAN": [0.48, 0.38]}, "top_over_the_lowest_form_eV": {"r²SCAN": 1.22}}, {"hop": 4, "between_forms": ["D", "B"], "atoms_that_move_A": [["Rh", 2.47], ["Rh", 2.14], ["Rh", 2.09], ["Zn", 0.82]], "Zn_at_the_top": {"height_A": 0.72, "neighbours_A": {"Rh": [2.48, 2.49, 2.56, 2.57, 2.6, 2.62, 2.66, 2.7, 2.76, 2.81, 3.13]}, "next_atom_beyond_those_A": 3.59, "Voronoi_volume_A3": 13.8, "Bader_charge_e": 0.47}, "top_over_its_two_ends_eV": {"r²SCAN": [0.44, 0.67]}, "top_over_the_lowest_form_eV": {"r²SCAN": 1.28}}], "lowest_route_along_[1-10]": {"hops_in_a_repeat": 1, "repeat_A": {"[1-10]": 2.69, "[11-1]": 0.0}, "highest_hop": 2, "migration_barrier_eV": {"r²SCAN": 0.94, "PBEsol": 0.95, "RPBE": 0.8}}, "lowest_route_along_[11-1]": {"hops_in_a_repeat": 8, "repeat_A": {"[1-10]": 5.37, "[11-1]": 6.58}, "highest_hop": 4, "migration_barrier_eV": {"r²SCAN": 1.28, "PBEsol": 1.39, "RPBE": 1.08}}}], "result": {"in the perfect crystal": {"carried_in_r²SCAN_by": "Zn in place of Rh, with one Rh vacancy", "activation_energy_eV": {"r²SCAN": 3.48, "PBEsol": 3.81, "RPBE": 3.24}}, "along [1-10]": {"carried_in_r²SCAN_by": "Zn in place of Rh, with one Rh vacancy", "activation_energy_eV": {"r²SCAN": 2.43, "PBEsol": 2.66, "RPBE": 2.2}}, "along [11-1]": {"carried_in_r²SCAN_by": "Zn in place of Rh, with one Rh vacancy", "activation_energy_eV": {"r²SCAN": 2.44, "PBEsol": 2.64, "RPBE": 2.22}}, "segregation_energy_eV_negative_if_bound": {"r²SCAN": -0.11, "PBEsol": -0.13, "RPBE": -0.09}, "easiest_top_over_the_lowest_state_in_the_perfect_crystal_eV": {"r²SCAN": 2.32, "PBEsol": 2.51, "RPBE": 2.11}, "easiest_direction_less_the_perfect_crystal_eV": {"r²SCAN": -1.05, "PBEsol": -1.17, "RPBE": -1.04}, "agreement": "The methods agree on the sign. In r²SCAN, PBEsol and RPBE the activation energy is lower along the boundary. They span 0.13 eV, or 11% of the largest.", "with_the_segregation_energy_counted": {"about": "That difference plus the segregation energy is the change in the activation energy of the flux of Zn, while it's dilute and in equilibrium with the perfect crystal. A strongly bound one soon fills its sites, and then gains less.", "easiest_direction_less_the_perfect_crystal_eV": {"r²SCAN": -1.16, "PBEsol": -1.3, "RPBE": -1.14}, "agreement": "The methods agree on the sign. In r²SCAN, PBEsol and RPBE that flux has a lower activation energy along the boundary. They span 0.16 eV, or 12% of the largest."}, "log10_rates": {"about": "The common logarithm of (kT/h) exp(−E/kT), per second, with that activation energy as E. The prefactor is assumed, and entropies and correlation are left out, so it may be off by a few powers of ten.", "at_100_C": {"easiest direction": {"r²SCAN": -19.9, "PBEsol": -22.8, "RPBE": -16.8, "spread": 6.0}, "perfect crystal": {"r²SCAN": -34.1, "PBEsol": -38.6, "RPBE": -30.9, "spread": 7.7}}, "at_400_C": {"easiest direction": {"r²SCAN": -5.0, "PBEsol": -6.6, "RPBE": -3.3, "spread": 3.3}, "perfect crystal": {"r²SCAN": -12.9, "PBEsol": -15.4, "RPBE": -11.1, "spread": 4.3}}}}, "structures": {"of": "Zn in place of Rh, with one Rh vacancy, at the boundary, relaxed in r²SCAN", "cell_A": [[5.3749, 6.5829, 0.0], [-5.3749, 6.5829, 0.0], [0.0, 0.0, 25.2378]], "boundary_at_z_A": 12.62, "symbols": "Rh Rh Rh Rh Rh Rh Rh Rh Rh Rh Rh Rh Rh Rh Rh Rh Rh Rh Rh Rh Rh Rh Rh Rh Rh Rh Rh Rh Rh Rh Rh Rh Rh Rh Rh Rh Rh Rh Rh Rh Rh Rh Rh Rh Rh Rh Rh Rh Rh Rh Rh Rh Rh Rh Rh Rh Rh Rh Rh Rh Rh Rh Rh Rh Rh Rh Rh Rh Rh Rh Rh Rh Rh Rh Rh Rh Rh Rh Rh Rh Rh Rh Rh Rh Rh Rh Rh Rh Rh Rh Rh Rh Rh Rh Rh Rh Rh Rh Rh Rh Rh Rh Rh Rh Rh Rh Rh Rh Rh Rh Rh Rh Rh Rh Rh Rh Rh Rh Rh Rh Rh Rh Rh Rh Rh Rh Zn", "lowest_form_A": [[-2.02, 8.16, 0.53], [-0.67, 12.62, 1.35], [-2.02, 10.4, 1.97], [-2.02, 7.1, 23.27], [-0.67, 9.33, 23.89], [-2.02, 11.45, 24.7], [0.67, 1.58, 0.53], [2.02, 6.04, 1.35], [0.67, 3.81, 1.97], [0.67, 0.52, 23.27], [2.02, 2.74, 23.89], [0.67, 4.87, 24.7], [0.67, 8.16, 0.53], [2.02, 12.62, 1.35], [0.67, 10.4, 1.97], [0.67, 7.1, 23.27], [2.02, 9.33, 23.89], [0.67, 11.45, 24.7], [3.36, 8.16, 0.53], [4.7, 12.62, 1.35], [3.36, 10.4, 1.97], [3.36, 7.1, 23.27], [4.7, 9.33, 23.89], [3.36, 11.45, 24.7], [-0.67, 8.22, 2.82], [-2.01, 12.6, 3.64], [-0.67, 10.41, 4.34], [-2.02, 8.22, 5.16], [-0.67, 12.61, 5.96], [-2.02, 10.41, 6.67], [-0.67, 8.22, 7.48], [-2.01, 12.6, 8.3], [-0.67, 10.43, 8.98], [-2.02, 8.22, 9.81], [-2.02, 10.42, 11.27], [-0.67, 8.3, 12.09], [-0.68, 11.56, 13.16], [-2.02, 7.12, 13.96], [-0.67, 9.34, 14.6], [-2.02, 11.52, 15.43], [-0.67, 7.14, 16.25], [-2.02, 9.34, 16.94], [-0.67, 11.52, 17.76], [-2.02, 7.13, 18.55], [-0.67, 9.33, 19.28], [-2.02, 11.52, 20.08], [-0.67, 7.13, 20.89], [-2.02, 9.31, 21.59], [-0.67, 11.52, 22.42], [2.02, 1.64, 2.82], [0.67, 6.02, 3.65], [2.01, 3.83, 4.34], [0.67, 1.64, 5.16], [2.01, 6.03, 5.95], [0.67, 3.82, 6.68], [2.01, 1.63, 7.49], [0.67, 6.03, 8.29], [2.02, 3.84, 8.99], [0.66, 1.62, 9.84], [2.01, 6.05, 10.66], [0.66, 3.78, 11.3], [2.01, 1.71, 12.08], [2.01, 5.0, 13.15], [0.64, 0.57, 13.89], [2.01, 2.76, 14.57], [0.67, 4.93, 15.43], [2.0, 0.56, 16.24], [0.67, 2.75, 16.95], [2.02, 4.94, 17.76], [0.67, 0.54, 18.56], [2.01, 2.75, 19.27], [0.67, 4.94, 20.08], [2.01, 0.54, 20.89], [0.67, 2.73, 21.59], [2.02, 4.94, 22.42], [2.02, 8.22, 2.82], [0.67, 12.6, 3.64], [2.02, 10.41, 4.34], [0.68, 8.22, 5.16], [2.02, 12.61, 5.95], [0.67, 10.41, 6.67], [2.02, 8.21, 7.48], [0.67, 12.6, 8.3], [2.01, 10.42, 8.99], [0.68, 8.22, 9.81], [2.02, 12.63, 10.66], [0.67, 10.42, 11.27], [2.02, 8.3, 12.08], [2.01, 11.58, 13.15], [0.68, 7.12, 13.95], [2.02, 9.35, 14.57], [0.67, 11.52, 15.43], [2.02, 7.14, 16.24], [0.67, 9.34, 16.94], [2.01, 11.52, 17.76], [0.68, 7.13, 18.55], [2.02, 9.33, 19.27], [0.67, 11.52, 20.08], [2.02, 7.13, 20.89], [0.67, 9.31, 21.59], [2.02, 11.52, 22.42], [4.7, 8.22, 2.82], [3.36, 12.6, 3.66], [4.7, 10.41, 4.34], [3.36, 8.22, 5.16], [4.7, 12.62, 5.97], [3.36, 10.41, 6.68], [4.7, 8.21, 7.49], [3.36, 12.61, 8.3], [4.7, 10.41, 9.01], [3.37, 8.21, 9.84], [4.7, 12.63, 10.66], [3.37, 10.37, 11.31], [4.7, 11.57, 13.15], [3.39, 7.16, 13.89], [4.7, 9.34, 14.6], [3.36, 11.52, 15.43], [4.7, 7.15, 16.22], [3.36, 9.33, 16.95], [4.7, 11.52, 17.76], [3.36, 7.13, 18.56], [4.7, 9.33, 19.28], [3.36, 11.52, 20.08], [4.7, 7.12, 20.9], [3.36, 9.31, 21.59], [4.7, 11.52, 22.42], [-0.67, 12.74, 10.78]], "top_of_the_easiest_route_A": [[-2.02, 8.16, 0.53], [-0.67, 12.62, 1.35], [-2.02, 10.4, 1.97], [-2.02, 7.1, 23.27], [-0.67, 9.33, 23.89], [-2.02, 11.45, 24.7], [0.67, 1.58, 0.53], [2.02, 6.04, 1.35], [0.67, 3.81, 1.97], [0.67, 0.52, 23.27], [2.02, 2.74, 23.89], [0.67, 4.87, 24.7], [0.67, 8.16, 0.53], [2.02, 12.62, 1.35], [0.67, 10.4, 1.97], [0.67, 7.1, 23.27], [2.02, 9.33, 23.89], [0.67, 11.45, 24.7], [3.36, 8.16, 0.53], [4.7, 12.62, 1.35], [3.36, 10.4, 1.97], [3.36, 7.1, 23.27], [4.7, 9.33, 23.89], [3.36, 11.45, 24.7], [-0.68, 8.22, 2.82], [-2.02, 12.6, 3.65], [-0.68, 10.41, 4.34], [-2.03, 8.23, 5.16], [-0.69, 12.61, 5.97], [-2.03, 10.41, 6.7], [-0.71, 8.22, 7.5], [-2.04, 12.59, 8.31], [-0.7, 10.41, 9.04], [-2.05, 8.24, 9.86], [-1.42, 9.35, 12.2], [-0.64, 11.58, 13.14], [-1.94, 7.18, 13.81], [-0.61, 9.32, 14.66], [-2.0, 11.5, 15.41], [-0.64, 7.14, 16.22], [-1.99, 9.32, 16.95], [-0.65, 11.51, 17.76], [-2.0, 7.12, 18.55], [-0.66, 9.32, 19.28], [-2.0, 11.52, 20.08], [-0.66, 7.12, 20.9], [-2.01, 9.31, 21.59], [-0.67, 11.52, 22.42], [2.01, 1.64, 2.82], [0.66, 6.02, 3.65], [2.0, 3.83, 4.34], [0.66, 1.64, 5.17], [2.0, 6.02, 5.96], [0.66, 3.83, 6.68], [2.0, 1.64, 7.49], [0.65, 6.03, 8.31], [2.02, 3.84, 9.04], [0.63, 1.63, 9.78], [1.95, 6.05, 10.65], [0.66, 3.78, 11.27], [1.81, 1.58, 12.03], [2.11, 4.94, 13.04], [0.67, 0.52, 13.99], [2.06, 2.76, 14.53], [0.71, 4.92, 15.39], [2.06, 0.56, 16.22], [0.7, 2.75, 16.92], [2.03, 4.93, 17.75], [0.69, 0.54, 18.54], [2.03, 2.74, 19.27], [0.69, 4.93, 20.08], [2.03, 0.54, 20.89], [0.68, 2.73, 21.59], [2.02, 4.93, 22.42], [2.01, 8.23, 2.82], [0.66, 12.6, 3.65], [2.0, 10.41, 4.35], [0.65, 8.22, 5.16], [2.0, 12.62, 5.95], [0.65, 10.41, 6.68], [1.98, 8.21, 7.48], [0.65, 12.6, 8.28], [1.99, 10.43, 8.98], [0.61, 8.22, 9.85], [2.0, 12.61, 10.61], [0.7, 10.41, 11.27], [1.99, 8.3, 12.09], [2.04, 11.6, 13.15], [0.67, 7.11, 13.88], [2.04, 9.35, 14.58], [0.71, 11.52, 15.45], [2.02, 7.13, 16.23], [0.7, 9.32, 16.97], [2.04, 11.52, 17.75], [0.69, 7.12, 18.56], [2.04, 9.33, 19.29], [0.69, 11.52, 20.08], [2.02, 7.12, 20.89], [0.68, 9.31, 21.59], [2.02, 11.52, 22.42], [4.7, 8.23, 2.82], [3.35, 12.6, 3.65], [4.7, 10.41, 4.36], [3.33, 8.22, 5.17], [4.69, 12.62, 5.96], [3.34, 10.42, 6.68], [4.67, 8.22, 7.48], [3.34, 12.62, 8.29], [4.68, 10.43, 8.98], [3.31, 8.21, 9.8], [4.68, 12.65, 10.66], [3.35, 10.4, 11.27], [4.63, 8.28, 12.1], [4.73, 11.57, 13.13], [3.34, 7.09, 13.95], [4.72, 9.34, 14.58], [3.39, 11.53, 15.4], [4.71, 7.13, 16.25], [3.38, 9.33, 16.94], [4.73, 11.52, 17.74], [3.37, 7.12, 18.55], [4.72, 9.32, 19.27], [3.38, 11.52, 20.07], [4.72, 7.12, 20.88], [3.37, 9.31, 21.59], [4.71, 11.52, 22.42], [-0.74, 12.59, 10.69]]}, "notes_on_the_results": {"doubts": ["For Zn as an interstitial, or on a site beside an interstitial Rh atom, at the boundary: its highest hop along [11-1] moves 4 atoms at once, by 7.5 Å in all, in a cell only 8.5 Å wide, so its barrier may depend on that width."]}, "run_times": ["search for forms and paths on the learned potential PET-MAD, 17 runs (107 to 129 atoms): 2 to 2,204 s each on 8 vCPUs (AMD EPYC, Intel Xeon).", "search for forms and paths on the learned potential PET-MAD, 2 runs (127 to 129 atoms): 872 to 3,336 s each on 16 vCPUs (AMD EPYC, Intel Xeon).", "force constants on the learned potential PET-MAD, from which DFT's optimiser starts, 21 runs (127 to 129 atoms): 36 to 190 s each on 8 vCPUs (AMD EPYC, Intel Xeon).", "r²SCAN relaxations of forms, paths and saddles in the DFT code, 24 runs (127 to 129 atoms): 11 to 86 s each on one H100.", "r²SCAN single point, with a search for lower electronic states, in the DFT code, 32 runs (107 to 129 atoms): 33 to 55 s each on one H100.", "PBEsol stresses of the perfect crystal, for its lattice, in the DFT code (1 atoms): 6 s on 16 vCPUs (AMD EPYC).", "PBEsol single point, with a search for lower electronic states, in the DFT code, 11 runs (127 to 129 atoms): 21 to 37 s each on one H100.", "RPBE stresses of the perfect crystal, for its lattice, in the DFT code (1 atoms): 5 s on 16 vCPUs (AMD EPYC).", "RPBE single point, with a search for lower electronic states, in the DFT code, 11 runs (127 to 129 atoms): 22 to 25 s each on one H100.", "r²SCAN single point, with a search for lower electronic states, in the DFT code, 2 runs (108 to 128 atoms): 39 to 41 s each on one H200.", "PBEsol single point, with a search for lower electronic states, in the DFT code (128 atoms): 24 s on one H200.", "RPBE single point, with a search for lower electronic states, in the DFT code (128 atoms): 21 s on one H200.", "r²SCAN relaxations of forms, paths and saddles in the DFT code, 6 runs (107 to 108 atoms): 239 to 545 s each on 8 vCPUs (AMD EPYC, AMD EPYC 9755).", "PBEsol single point, with a search for lower electronic states, in the DFT code, 5 runs (107 to 108 atoms): 139 to 459 s each on 8 vCPUs (AMD EPYC, AMD EPYC 9755).", "RPBE single point, with a search for lower electronic states, in the DFT code, 5 runs (107 to 108 atoms): 259 to 448 s each on 8 vCPUs (AMD EPYC, AMD EPYC 9755)."]}